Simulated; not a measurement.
{"material": "amorphous Si₆₁Al₃₁Sc₈ oxide", "family": "silicate, aluminate and oxynitride glasses", "design": {"Al": 31, "Mg": 0, "Sr": 0, "La": 0, "Y": 0, "Sc": 8, "Ta": 0, "Ti": 0, "nitrogen": 0}, "nominal_atomic_percent": {"Si": 21.75, "Al": 11.05, "Sc": 2.85, "O": 64.35}, "method": "One small cell of this glass, which a learned potential quenched from the melt. r²SCAN in the DFT code relaxed the atoms without spin, in a cell whose volume the potential had set, and HSE06 was run on the result. A gap lies between a cell's highest filled and lowest empty levels at Γ, so tail and defect states count. The formation energy is from the elements' crystals and O₂ and N₂ molecules, with no correction. The quench is many orders of magnitude faster than any real melt's, and the glass has no hydrogen or pores, so a deposited film may be denser or lighter. This composition may crystallise or unmix when it is really melted.", "check_against_measurements": "None of these values has been checked against measurements.", "atoms_in_the_cell": {"Al": 9, "O": 52, "Sc": 3, "Si": 17}, "shows_crystalline_order": false, "formation_energy_ev_per_atom": -3.024, "r2scan_gap_ev": 3.921, "hse06_gap_ev": 5.299, "relaxation": {"converged": true, "steps": 7, "energy_change_ev": -0.101, "largest_force_left_ev_per_angstrom": 0.061}, "structure_from_the_learned_potential": {"cubic_cell_side_angstrom": 10.406, "positions_angstrom": {"Al": [[10.303, 1.928, 0.301], [6.828, 7.985, 5.166], [4.377, 6.257, 6.793], [2.026, 4.103, 9.325], [7.781, 3.569, 9.85], [0.755, 8.586, 4.304], [6.045, 9.302, 10.022], [4.832, 0.814, 8.591], [7.664, 1.337, 8.263]], "O": [[6.061, 8.943, 1.337], [1.228, 8.448, 8.815], [3.126, 6.76, 2.74], [8.421, 7.256, 5.391], [4.357, 0.267, 4.966], [0.084, 6.236, 1.315], [9.968, 8.663, 0.396], [4.353, 9.812, 9.758], [8.9, 4.846, 10.138], [5.893, 1.022, 7.116], [2.567, 2.838, 5.88], [5.928, 7.367, 6.697], [0.95, 0.909, 6.617], [2.665, 4.586, 3.91], [8.428, 3.026, 3.572], [3.81, 10.207, 2.344], [6.392, 1.863, 4.689], [7.455, 4.02, 5.812], [6.645, 0.364, 9.315], [2.891, 6.625, 7.695], [1.006, 0.51, 10.229], [2.002, 9.761, 4.191], [8.797, 2.066, 9.772], [3.283, 1.03, 7.789], [8.789, 0.723, 7.111], [2.261, 8.912, 0.738], [6.228, 3.786, 0.143], [10.088, 1.717, 2.001], [0.78, 3.668, 0.255], [4.042, 3.561, 1.601], [7.216, 3.127, 8.182], [4.404, 1.908, 10.02], [6.3, 7.556, 3.59], [6.097, 4.281, 3.598], [3.92, 6.424, 5.147], [6.323, 7.774, 9.282], [1.063, 5.707, 9.318], [7.451, 5.659, 7.948], [3.677, 4.388, 9.603], [0.556, 3.119, 4.097], [1.321, 6.986, 4.694], [1.491, 2.946, 8.211], [6.769, 9.697, 5.326], [2.777, 1.854, 3.493], [0.184, 6.821, 7.124], [8.106, 7.241, 1.623], [9.685, 0.886, 4.545], [10.114, 8.366, 2.974], [10.178, 9.12, 5.869], [5.182, 4.732, 7.12], [8.386, 8.129, 7.764], [5.39, 6.561, 1.446]], "Sc": [[3.15, 0.502, 0.532], [3.932, 8.195, 1.64], [4.618, 5.07, 2.672]], "Si": [[7.026, 7.227, 7.978], [3.233, 0.299, 3.808], [2.635, 6.247, 4.219], [5.862, 0.587, 5.527], [0.957, 9.228, 10.224], [2.141, 3.085, 4.353], [6.738, 4.38, 7.201], [2.118, 1.905, 7.155], [6.586, 7.529, 2.017], [9.4, 7.757, 6.541], [7.064, 3.305, 4.395], [9.944, 0.406, 6.075], [10.385, 5.151, 0.145], [4.656, 3.468, 0.122], [1.408, 6.961, 8.179], [9.781, 2.159, 3.504], [9.668, 7.641, 1.643]]}}, "structure_relaxed_by_dft": {"cubic_cell_side_angstrom": 10.406, "positions_angstrom": {"Al": [[10.288, 1.911, 0.299], [6.813, 7.988, 5.155], [4.376, 6.228, 6.77], [2.023, 4.086, 9.302], [7.771, 3.569, 9.855], [0.775, 8.574, 4.305], [6.05, 9.321, 10.05], [4.827, 0.826, 8.59], [7.648, 1.339, 8.235]], "O": [[6.056, 8.914, 1.35], [1.248, 8.434, 8.863], [3.117, 6.766, 2.75], [8.412, 7.255, 5.377], [4.354, 0.305, 4.988], [0.11, 6.239, 1.3], [9.968, 8.672, 0.416], [4.351, 9.827, 9.794], [8.883, 4.854, 10.166], [5.907, 1.059, 7.122], [2.6, 2.841, 5.874], [5.915, 7.358, 6.692], [0.969, 0.919, 6.553], [2.64, 4.571, 3.881], [8.433, 3.048, 3.532], [3.863, 10.212, 2.362], [6.429, 1.863, 4.683], [7.482, 4.028, 5.803], [6.626, 0.384, 9.319], [2.869, 6.611, 7.661], [1.019, 0.506, 10.249], [2.037, 9.729, 4.163], [8.782, 2.067, 9.794], [3.296, 0.996, 7.756], [8.81, 0.726, 7.117], [2.262, 8.931, 0.787], [6.213, 3.794, 0.131], [10.109, 1.721, 2.004], [0.776, 3.665, 0.235], [4.044, 3.589, 1.608], [7.228, 3.143, 8.18], [4.366, 1.926, 10.014], [6.262, 7.548, 3.59], [6.106, 4.288, 3.612], [3.93, 6.351, 5.117], [6.315, 7.799, 9.277], [1.044, 5.687, 9.287], [7.46, 5.687, 7.941], [3.664, 4.396, 9.601], [0.545, 3.099, 4.137], [1.324, 6.971, 4.713], [1.508, 2.899, 8.213], [6.749, 9.695, 5.349], [2.747, 1.836, 3.482], [0.158, 6.861, 7.133], [8.109, 7.219, 1.624], [9.641, 0.887, 4.533], [10.122, 8.345, 2.982], [10.169, 9.126, 5.845], [5.2, 4.724, 7.112], [8.355, 8.173, 7.742], [5.377, 6.54, 1.46]], "Sc": [[3.192, 0.518, 0.577], [3.929, 8.183, 1.68], [4.635, 5.063, 2.708]], "Si": [[7.015, 7.251, 7.972], [3.251, 0.307, 3.814], [2.619, 6.222, 4.211], [5.871, 0.611, 5.532], [0.971, 9.23, 10.262], [2.135, 3.077, 4.35], [6.765, 4.395, 7.192], [2.141, 1.886, 7.129], [6.58, 7.503, 2.022], [9.371, 7.781, 6.53], [7.084, 3.314, 4.39], [9.941, 0.419, 6.054], [10.379, 5.138, 0.135], [4.64, 3.481, 0.123], [1.399, 6.968, 8.172], [9.776, 2.162, 3.508], [9.674, 7.626, 1.654]]}}, "run_times": ["a learned potential's quench at 7 K/ps in LAMMPS, 4 melts to a run, 4 runs (401 atoms): 3,998 to 4,111 s each on 4 vCPUs (AMD EPYC).", "a learned potential's quench of 6 small cells in LAMMPS (81 atoms): 232 s on 4 vCPUs (AMD EPYC).", "r²SCAN relaxation, 6 runs (79 to 84 atoms): 29 to 94 s each on 16 vCPUs (AMD EPYC, Intel Xeon).", "r²SCAN single point, 6 runs (79 to 84 atoms): 7 to 27 s each on 16 vCPUs (AMD EPYC, Intel Xeon).", "HSE06 single point, 6 runs (79 to 84 atoms): 23 to 114 s each on 16 vCPUs (AMD EPYC, Intel Xeon)."]}